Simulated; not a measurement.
{"formula": "Y2AtBr2", "space_group": "C2/m", "property": "Bader charges", "method": {"name": "r²SCAN+rVV10, with Bader's analysis of the density", "program": "our DFT code", "known_error": "In our tests on over 100 crystals, our DFT code's and VASP's mean charges of an element differed by 0.01 e in the median, and by about 0.3 e at most, in perchlorates, where our DFT code's match a calculation with all the electrons."}, "notes": ["Sites are numbered by element in the order of the structure's list, and are given only where an element's atoms differ by 0.05 e or more.", "A Bader charge is not an oxidation state: in a salt it's usually smaller, and in an alloy it also counts how the atoms share the space.", "Our own script averages the atoms' charges, and gives any maximum of the density on a bond between two like atoms of a non-metal or metalloid to those atoms.", "The values leave out spin–orbit coupling.", "The remaining notes are on the crystal's structure and ground state.", "Nearly all the compounds of At from which the hull is built are copies of like elements' compounds, so a missing competing phase is likelier than usual.", "Spin–orbit coupling, left out unless a result names it, is strong in At. In our r²SCAN tests it raised four astatides' formation energies by 0.2 eV per At atom, lowered KAtF₄'s by as much, and narrowed the astatides' gaps by up to 0.9 eV."], "caution": "The crystal's structure or ground state is in some doubt; see the notes after the results.", "values": {"mean_charges_e": {"Y": 1.12, "At": -0.65, "Br": -0.79}, "charges_of_unlike_sites_e": {"Y1": 0.71, "Y2": 1.52}, "mean_basin_volumes_Å3": {"Y": 23.8, "At": 45.6, "Br": 34.5}}, "structure": {"cell": {"a": 17.406, "b": 3.973, "c": 10.921, "beta": 120.79}, "sites": [["Y", "4i", 0.0772, 0, 0.4578], ["Y", "4i", 0.3668, 0, 0.2126], ["At", "4i", 0.4499, 0, 0.7885], ["Br", "4i", 0.1682, 0, 0.0122], ["Br", "4i", 0.2848, 0, 0.3834]], "relaxed_in": "r²SCAN+rVV10", "starting_structure": "a guess, made by putting other elements into another crystal's structure, with its cell estimated from like compounds, by learned potentials and a fit to DFT's volumes"}, "ground_state": {"method": "r²SCAN+rVV10", "program": "our DFT code", "energy_above_hull_meV_per_atom": 21, "magnetic_order": "none"}, "notes_on_the_results": {"notes": ["The remaining notes are on the crystal's structure and ground state.", "At its size, the gap in r²SCAN+rVV10 is typically 20 to 40% too narrow, by our tests, and can be under half the real one."]}, "run_times": {"this_property": ["Our DFT code, r²SCAN+rVV10 single point with Bader charges (10 atoms, 120 k-points): 34 s on 16 vCPUs (Intel Xeon)."]}}